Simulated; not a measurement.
{"formula": "BaAu10In2", "space_group": "Fmmm", "property": "Bader charges", "method": {"name": "r²SCAN, with Bader's analysis of the density", "program": "our DFT code", "known_error": "In our tests on over 100 crystals, our DFT code's and VASP's mean charges of an element differed by 0.01 e in the median, and by about 0.3 e at most, in perchlorates, where our DFT code's match a calculation with all the electrons."}, "notes": ["Sites are numbered by element in the order of the structure's list, and are given only where an element's atoms differ by 0.05 e or more.", "A Bader charge is not an oxidation state: in a salt it's usually smaller, and in an alloy it also counts how the atoms share the space.", "Our own script averages the atoms' charges, and gives any maximum of the density on a bond between two like atoms of a non-metal or metalloid to those atoms.", "Electrons between the atoms, as in an electride, count as an atom's unless the density has a maximum there.", "The values leave out spin–orbit coupling."], "values": {"mean_charges_e": {"Ba": 1.4, "Au": -0.29, "In": 0.75}, "charges_of_unlike_sites_e": {"Au1": -0.15, "Au2": -0.33, "Au3": -0.32}, "mean_basin_volumes_Å3": {"Ba": 23.7, "Au": 21.1, "In": 16.3}}, "structure": {"cell": {"a": 5.763, "b": 12.529, "c": 14.835}, "sites": [["Ba", "4a", 0, 0, 0], ["Au", "8e", 0.25, 0.25, 0], ["Au", "16m", 0, 0.1105, 0.3898], ["Au", "16m", 0, 0.1762, 0.1701], ["In", "8d", 0.25, 0, 0.25]], "relaxed_in": "r²SCAN", "starting_structure": "a guess, made by putting other elements into a known structure and scaling its cell"}, "ground_state": {"method": "r²SCAN", "program": "our DFT code", "energy_above_hull_meV_per_atom": 60, "magnetic_order": "none"}, "run_times": {"this_property": ["Our DFT code, r²SCAN single point with Bader charges (13 atoms, 320 k-points): 24 s on 16 vCPUs (Intel Xeon)."]}}